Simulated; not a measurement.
{"title": "N dissolved in PtAl₂, between its sites and at its vacancies", "series": ["Light impurities in PtAl₂, at Al vacancies", "Light impurities in PtAl₂, at Pt vacancies", "Light impurities in PtAl₂, between the sites", "N in intermetallic compounds, at vacancies", "N in intermetallic compounds, between the sites"], "method": "Plane-wave PAW DFT in VASP 6.6.1, in a neutral periodic cell of the ideal crystal, of fixed size, with no spin–orbit coupling. The supercells have no spin, though PBEsol tested the guest's main structures for a moment. The learned potentials PET-OMat-S 1.0 and PET-MAD-S 1.6 proposed structures and shaped the optimiser's steps, and give none of the values. r²SCAN relaxed them with quicker settings: a coarse 2×2×2 k-mesh, a smearing of 0.2 eV, a cutoff of 400 eV, and softer PAW datasets, some with fewer semicore shells. Those also gave the guest's force constants, by central differences with the host held still. Its final energies are single points at 500 eV, with the recommended or harder datasets, on a 5×5×5 mesh in the coarse mesh's density (Harris's energy), extrapolated from a smearing of 0.1 eV to none. For those each structure was given any symmetry that it had within 0.1 Å, and stretched to those datasets' lattice, which was relaxed at 800 eV. r²SCAN+rVV10, PBEsol and RPBE gave single points at those structures on the coarse mesh, stretched to each one's own lattice (for r²SCAN+rVV10 only to first order, by the pressure), and take r²SCAN's correction for the mesh and its force constants. Each relaxed its own gases and elements.", "search": "Each potential relaxed the guest from starts all over the crystal and within 2.8 Å of each vacancy, and shook the lowest forms. Forms with a neighbour of another element in the vacancy, and the guest at that neighbour's site, were also sought. r²SCAN screened the unlike low ones by single points, and relaxed the likeliest. A lower form can be missed, and the guest meets no other defect or guest. Twenty random cases were searched again, harder and from another seed but with the same potentials. They gave no lower interstitial, and one trap that was 0.04 eV lower. ", "definitions": "A solution energy is that of putting one guest atom in the crystal, in the lowest form found, and is positive where that costs energy. It's static unless it has the zero-point energies, of the guest and the gas alone. At a vacancy the guest may take the empty site or lie beside it, and the removed atom joins its own pure element (face-centred cubic Al; face-centred cubic Pt), so those energies are lower in a crystal that is poor in that element, and the sites are not for one equilibrium. A binding energy is that gained when an interstitial guest meets a vacancy that is already there. A solubility is the guests per host atom in equilibrium with 1 bar of each named gas, for an ideal gas and guests that don't meet. Above about −2 it only says how far the guest's activity must fall for the solution to be dilute, and any compound that the guest forms with the host would cap it. Values at a temperature count the guest's own harmonic vibrations and its equivalent places, but not the host's vibrations, expansion, melting or changes of phase, which can be worth a decade or two. A relaxation volume is the defect's swelling of the crystal at a fixed shape: the rise in the cell's pressure times its volume, over the bulk modulus for an even scaling of the perfect crystal. A free crystal's can differ much where the crystal is anisotropic or its atoms shift under pressure, and a small one even in sign. The strain energy is roughly what the even swelling would release, and hasn't been taken off.", "known_errors": "We found no sound measurement for this sort of guest and host, so these values are unchecked. In tests, a still finer mesh moved solution and binding energies by up to 0.07 eV (6%) in eight cases, harder datasets at 600 eV by up to 0.04 eV (1%) in six, and a self-consistent density moved five solution energies by up to 0.03 eV (1%). Seventeen metals' vacancies were within 3% of a second program's. The fine mesh's own correction can be 0.6 eV (20 to 60%), so the other methods, which borrow it, aren't wholly independent. The cell's size wasn't tested. Relaxation volumes come from the coarse mesh, and were up to 12% off for five interstitials, and probably about 20% for copper's vacancy, though one doubtful test gave 50%.", "doubts": ["Some of these results are doubtful; see the notes after them."], "host": {"name": "PtAl₂", "structure": "fluorite", "space_group": "Fm-3m (225)", "r²SCAN lattice constants, Å": [5.902, 5.902, 5.902], "r²SCAN bulk modulus, under a uniform stretch with no relaxation, GPa": 143, "supercell": "96 sites, about 12 Å or more from their images", "formation energy, eV per atom": {"r²SCAN": -0.98, "r²SCAN+rVV10": -0.95, "PBEsol": -0.87, "RPBE": -0.89}, "r²SCAN mean Bader charges, e": {"Pt": -3.83, "Al": 1.91}}, "forms": {"as an interstitial": {"solution energy, eV": {"from N₂ gas": {"static": {"r²SCAN": 0.31, "r²SCAN+rVV10": 0.16, "PBEsol": 0.23, "RPBE": 0.9}, "with zero-point energies": {"r²SCAN": 0.32, "r²SCAN+rVV10": 0.16, "PBEsol": 0.24, "RPBE": 0.91}}, "from NH₃, leaving H₂": {"static": {"r²SCAN": 1.3, "r²SCAN+rVV10": 1.16, "PBEsol": 1.46, "RPBE": 1.72}, "with zero-point energies": {"r²SCAN": 0.87, "r²SCAN+rVV10": 0.72, "PBEsol": 1.03, "RPBE": 1.3}}}, "agreement": "r²SCAN, r²SCAN+rVV10, PBEsol and RPBE put the static solution energy from N₂ gas from 0.16 to 0.90 eV, a spread of 239% of r²SCAN's value.", "log₁₀ of the solubility in this form": {"under N₂": {"100 °C": {"r²SCAN": -8.1, "r²SCAN+rVV10": -6.0, "PBEsol": -6.9, "RPBE": -15.9}, "400 °C": {"r²SCAN": -6.1, "r²SCAN+rVV10": -4.9, "PBEsol": -5.3, "RPBE": -10.3}, "800 °C": {"r²SCAN": -5.1, "r²SCAN+rVV10": -4.3, "PBEsol": -4.5, "RPBE": -7.7}}, "under NH₃ and H₂": {"100 °C": {"r²SCAN": -11.3, "r²SCAN+rVV10": -9.3, "PBEsol": -13.4, "RPBE": -17.0}, "400 °C": {"r²SCAN": -5.4, "r²SCAN+rVV10": -4.2, "PBEsol": -6.4, "RPBE": -8.4}, "800 °C": {"r²SCAN": -2.3, "r²SCAN+rVV10": -1.6, "PBEsol": -2.9, "RPBE": -4.2}}}, "r²SCAN's lowest form": {"form": "The guest lies 1.03 Å from the nearest site, which is one of Pt. Site with no atom of its own within 0.7 Å: Pt (1.0 Å from the guest). An atom of Pt (3.9 Å from the guest) lies off the sites, or shares one.", "guest's nearest atoms' distances, Å": {"Al": [1.97, 1.97, 1.97, 1.97]}, "guest's Bader charge, e": -2.42, "guest's Bader volume, Å³": 19.3, "quanta of the guest's vibrations, meV": [42, 61, 61], "relaxation volume, Å³": 0.6, "strain energy of the fixed cell, eV": 0.0, "atoms around the guest (x y z from it, Å)": "Al 1.35 0.48 1.35; Al -1.35 0.48 1.35; Al 1.35 0.48 -1.35; Al -1.35 0.48 -1.35; Al 1.56 -2.59 1.56; Al -1.56 -2.59 1.56; Al 1.56 -2.59 -1.56; Al -1.56 -2.59 -1.56"}, "other low forms": [{"static energy over that form, eV": {"r²SCAN": 0.11, "r²SCAN+rVV10": 0.11, "PBEsol": 0.06, "RPBE": 0.05}, "in r²SCAN": {"form": "The guest lies 0.94 Å from the nearest site, which is one of Pt. Site with no atom of its own within 0.7 Å: Pt (0.9 Å from the guest). An atom of Pt (3.6 Å from the guest) lies off the sites, or shares one.", "guest's nearest atoms' distances, Å": {"Al": [1.92, 1.99, 1.99, 1.99]}, "guest's Bader charge, e": -2.4, "guest's Bader volume, Å³": 18.6, "quanta of the guest's vibrations, meV": [55, 55, 61], "relaxation volume, Å³": -0.1, "strain energy of the fixed cell, eV": 0.0, "atoms around the guest (x y z from it, Å)": "Al -1.14 1.14 1.04; Al -0.77 0.77 -1.67; Al 1.64 0.85 0.75; Al -0.85 -1.64 0.75; Al 2.08 -2.08 0.91; Al 2.11 1.07 -2.23; Al -1.07 -2.11 -2.23; Pt -2.51 -0.46 2.36; Pt 0.46 2.51 2.36"}}]}, "at the Al vacancy": {"lone vacancy's formation energy, eV": {"r²SCAN": 2.42, "r²SCAN+rVV10": 2.49, "PBEsol": 2.45, "RPBE": 2.06}, "solution energy, with the making of the vacancy, eV": {"from N₂ gas": {"static": {"r²SCAN": 2.7, "r²SCAN+rVV10": 2.56, "PBEsol": 2.46, "RPBE": 2.79}, "with zero-point energies": {"r²SCAN": 2.71, "r²SCAN+rVV10": 2.57, "PBEsol": 2.47, "RPBE": 2.8}}, "from NH₃, leaving H₂": {"static": {"r²SCAN": 3.69, "r²SCAN+rVV10": 3.56, "PBEsol": 3.69, "RPBE": 3.61}, "with zero-point energies": {"r²SCAN": 3.26, "r²SCAN+rVV10": 3.12, "PBEsol": 3.26, "RPBE": 3.19}}}, "binding energy, eV": {"static": {"r²SCAN": 0.03, "r²SCAN+rVV10": 0.09, "PBEsol": 0.23, "RPBE": 0.16}, "with zero-point energies": {"r²SCAN": 0.03, "r²SCAN+rVV10": 0.09, "PBEsol": 0.22, "RPBE": 0.16}}, "agreement": "r²SCAN, r²SCAN+rVV10, PBEsol and RPBE put the static binding energy from 0.03 to 0.23 eV.", "note": "The guest is hardly bound, or repelled, at the places tried near that vacancy, and one further off may bind it more.", "in r²SCAN": {"form": "The guest lies 1.02 Å from the nearest site, which is one of Pt. Site with no atom of its own within 0.7 Å: Pt (1.0 Å from the guest). An atom of Pt (3.3 Å from the guest) stands on a site of Al.", "guest's nearest atoms' distances, Å": {"Al": [1.9, 2.0, 2.0, 2.0]}, "guest's Bader charge, e": -2.36, "guest's Bader volume, Å³": 17.6, "quanta of the guest's vibrations, meV": [52, 52, 61], "relaxation volume, Å³": -11.8, "strain energy of the fixed cell, eV": 0.04, "atoms around the guest (x y z from it, Å)": "Al 1.10 1.10 1.10; Al 0.76 0.76 -1.69; Al -1.69 0.76 0.76; Al 0.76 -1.69 0.76; Al -2.10 0.65 -2.10; Al 0.65 -2.10 -2.10; Al -2.10 -2.10 0.65; Pt -1.92 -1.92 -1.92; Pt 2.41 2.41 -0.56; Pt -0.56 2.41 2.41; Pt 2.41 -0.56 2.41"}}, "at the Pt vacancy": {"lone vacancy's formation energy, eV": {"r²SCAN": 3.88, "r²SCAN+rVV10": 3.85, "PBEsol": 3.54, "RPBE": 3.51}, "solution energy, with the making of the vacancy, eV": {"from N₂ gas": {"static": {"r²SCAN": 2.35, "r²SCAN+rVV10": 2.22, "PBEsol": 2.19, "RPBE": 2.68}, "with zero-point energies": {"r²SCAN": 2.35, "r²SCAN+rVV10": 2.22, "PBEsol": 2.19, "RPBE": 2.69}}, "from NH₃, leaving H₂": {"static": {"r²SCAN": 3.35, "r²SCAN+rVV10": 3.22, "PBEsol": 3.42, "RPBE": 3.5}, "with zero-point energies": {"r²SCAN": 2.9, "r²SCAN+rVV10": 2.77, "PBEsol": 2.98, "RPBE": 3.08}}}, "binding energy, eV": {"static": {"r²SCAN": 1.84, "r²SCAN+rVV10": 1.79, "PBEsol": 1.58, "RPBE": 1.73}, "with zero-point energies": {"r²SCAN": 1.84, "r²SCAN+rVV10": 1.8, "PBEsol": 1.59, "RPBE": 1.73}}, "agreement": "r²SCAN, r²SCAN+rVV10, PBEsol and RPBE put the static binding energy from 1.58 to 1.84 eV, a spread of 14% of r²SCAN's value.", "log₁₀ of the vacancies per host atom that would trap half of the guests": {"100 °C": {"r²SCAN": -25.4, "r²SCAN+rVV10": -24.7, "PBEsol": -21.8, "RPBE": -23.7}, "400 °C": {"r²SCAN": -14.2, "r²SCAN+rVV10": -13.8, "PBEsol": -12.1, "RPBE": -13.1}, "800 °C": {"r²SCAN": -8.9, "r²SCAN+rVV10": -8.7, "PBEsol": -7.6, "RPBE": -8.2}}, "in r²SCAN": {"form": "The guest lies 0.95 Å from the nearest site, which is one of Pt. Site with no atom of its own within 0.7 Å: Pt (1.0 Å from the guest).", "guest's nearest atoms' distances, Å": {"Al": [1.99, 1.99, 1.99, 1.99]}, "guest's Bader charge, e": -2.4, "guest's Bader volume, Å³": 19.6, "quanta of the guest's vibrations, meV": [37, 58, 58], "relaxation volume, Å³": -4.1, "strain energy of the fixed cell, eV": 0.0, "atoms around the guest (x y z from it, Å)": "Al -0.52 -1.36 -1.36; Al -0.52 1.36 -1.36; Al -0.52 -1.36 1.36; Al -0.52 1.36 1.36; Al 2.55 -1.56 -1.56; Al 2.55 1.56 -1.56; Al 2.55 -1.56 1.56; Al 2.55 1.56 1.56"}}}, "notes_on_the_results": {"doubts": ["In the lowest interstitial at least one of the host's atoms has left its own site, which may take a high barrier. The values assume that such an atom stays near, though it may go off altogether and leave the guest with a vacancy. By the quicker settings, the guest in the undisturbed crystal lies about 1.0 eV higher, and would have a higher solution energy, a stronger binding to vacancies and perhaps a lower barrier, by up to that much."]}, "run_times": ["a perfect crystal, relaxed in r²SCAN in VASP, 4 runs (1 to 3 atoms): 50 to 246 s each on 32 vCPUs (AMD EPYC).", "a perfect crystal, relaxed in PBEsol in VASP, 3 runs (1 to 3 atoms): 27 to 56 s each on 32 vCPUs (AMD EPYC).", "a perfect crystal, relaxed in RPBE in VASP, 3 runs (1 to 3 atoms): 27 to 145 s each on 32 vCPUs (AMD EPYC).", "a perfect crystal, relaxed in r²SCAN+rVV10 in VASP, 3 runs (1 to 3 atoms): 52 to 120 s each on 32 vCPUs (AMD EPYC).", "a reference gas, relaxed in r²SCAN in VASP, with its vibrations, 3 runs (2 to 4 atoms): 197 to 542 s each on 16 vCPUs (AMD EPYC).", "a reference gas, relaxed in PBEsol in VASP, with its vibrations, 3 runs (2 to 4 atoms): 131 to 211 s each on 16 vCPUs (AMD EPYC).", "a reference gas, relaxed in RPBE in VASP, with its vibrations, 3 runs (2 to 4 atoms): 90 to 210 s each on 16 vCPUs (AMD EPYC).", "a reference gas, relaxed in r²SCAN+rVV10 in VASP, with its vibrations, 3 runs (2 to 4 atoms): 550 to 1,448 s each on 16 vCPUs (AMD EPYC).", "single points in r²SCAN and r²SCAN+rVV10 in VASP, with Bader charges by critic2, and r²SCAN's levels on the fine mesh, 11 runs (95 to 97 atoms): 759 to 2,836 s each on 32 vCPUs (AMD EPYC, Intel Xeon).", "a PBEsol single point in VASP, on the coarse mesh, 11 runs (95 to 97 atoms): 225 to 534 s each on 16 vCPUs (AMD EPYC, Intel Xeon).", "a RPBE single point in VASP, on the coarse mesh, 11 runs (95 to 97 atoms): 299 to 597 s each on 16 vCPUs (AMD EPYC, Intel Xeon).", "a search for forms and paths with the learned potential PET-OMat-S 1.0, which only proposes structures (97 atoms): 627 s on 8 vCPUs (AMD EPYC).", "a search for forms and paths with the learned potential PET-MAD-S 1.6, which only proposes structures (97 atoms): 1,060 s on 8 vCPUs (AMD EPYC).", "the choice of the next runs, with any further paths from the learned potential PET-OMat-S 1.0, 9 runs: 3 to 48 s each on 4 vCPUs (AMD EPYC, Intel Xeon).", "a r²SCAN single point in VASP, to screen a proposed structure, 33 runs (96 to 97 atoms): 232 to 664 s each on 16 vCPUs (AMD EPYC, Intel Xeon).", "a r²SCAN relaxation in VASP, with the guest's force constants, 7 runs (96 to 97 atoms): 954 to 1,489 s each on 32 vCPUs (AMD EPYC, Intel Xeon).", "a r²SCAN search for a saddle in VASP, with the guest's force constants and a descent to its ends, 6 runs (97 atoms): 482 to 3,809 s each on 32 vCPUs (AMD EPYC).", "a r²SCAN search for a saddle in VASP, from an elastic band, with the guest's force constants and a descent to its ends (97 atoms): 5,402 s on 32 vCPUs (AMD EPYC).", "PBEsol single points in VASP, with and without spin, 4 runs (96 to 97 atoms): 708 to 984 s each on 16 vCPUs (AMD EPYC).", "a search for single sites' forms with the learned potential PET-MAD-S 1.6, which only proposes structures, 2 runs (95 atoms): 492 to 500 s each on 4 vCPUs (AMD EPYC).", "a search for single sites' forms with the learned potential PET-OMat-S 1.0, which only proposes structures, 2 runs (95 atoms): 286 to 369 s each on 4 vCPUs (AMD EPYC).", "a r²SCAN relaxation in VASP, 2 runs (95 atoms): 400 to 449 s each on 32 vCPUs (AMD EPYC).", "a search for the guest's forms at a vacancy with the learned potential PET-OMat-S 1.0, which only proposes structures, 4 runs (96 atoms): 108 to 184 s each on 8 vCPUs (AMD EPYC, Intel Xeon).", "a search for the guest's forms at a vacancy with the learned potential PET-MAD-S 1.6, which only proposes structures, 2 runs (96 atoms): 143 to 197 s each on 8 vCPUs (Intel Xeon)."]}